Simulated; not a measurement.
{"subject": "Segregation of Y to the Σ3 (111)[1-10] symmetric tilt boundary of Cu (fcc)", "series": ["Guests at the Σ3 (111)[1-10] symmetric tilt boundary of Cu (fcc), in which the guest changes", "Y at the grain boundaries of Cu (fcc), in which the boundary changes", "Y at the Σ3 (111)[1-10] symmetric tilt boundary of fcc metals, in which the host changes"], "method": "Plane-wave PAW r²SCAN, at a cutoff of 450 eV, with no spin–orbit coupling, zero-point energy or entropy. The periodic cell has 144 sites and one guest for every 0.66 nm² of the boundary, 8.8 Å from its images. Its size is fixed, and its second boundary, whose atoms are held, is 12.4 Å away. The learned potential PET-MAD proposed forms at the boundary from 15 starts. r²SCAN relaxed 2 of those forms, mostly the likeliest to be lowest. The perfect crystal, in a cell of 108 sites, was searched likewise. The starts had the guest both on sites and in holes, and an atom that it replaces goes to the perfect crystal. A guest beside a vacancy wasn't tried, and a large one may lie lower there. Relaxations ran to 0.015 eV/Å, looser than the program's default, on 6 k-points with a Gaussian smearing of 0.25 eV. Each energy is a single point on 35 k-points, at a smearing of 0.15 eV, with a search for lower electronic states, extrapolated to no smearing. In those the program solves a few k-points and interpolates to the rest, which isn't its default, and the search's trials take a coarser mesh. The other cells' meshes are about as dense. The other methods are such single points on r²SCAN's lowest structures, scaled to their own volume of Cu: PBEsol (360 eV, lengths × 0.9964) and RPBE (360 eV, lengths × 1.0269). Neighbours are an element's atoms up to 1.25 times as far as its nearest. A segregation energy is a form's energy less that of the guest's lowest form in the perfect crystal, so a negative one means that the boundary binds it. Whether the guest would dissolve or precipitate isn't tested.", "known_errors": "In our tests on 14 cases in metals, twice the area moved the lowest segregation energy by 0.04 eV on average (6% of the mean size, and at most 0.20 eV), and the change in the work of separation by 0.05 eV on average (5% of the mean size, and at most 0.39 eV). Harder searches on other potentials found a form over 0.05 eV lower, in the bulk or at the boundary, in none of 40 random cases, and on the faces in 1 of 40.", "lab_check": "This sort missed its lab check, of segregation energies in metals. Differences between guests' enthalpies in one metal were off by 0.43 eV, or 139% of their measured size. The median of three of our higher-energy boundaries stood for a polycrystal. Ours is the lowest site's energy at 0 K, while a measurement is made hot, and averages over many sites.", "clean_boundary": {"method": "r²SCAN", "crystal": "fcc", "sigma": 3, "disorientation_deg": 60.0, "energy_J_m2": 0.024, "excess_volume_A": -0.0, "work_of_separation_J_m2": 3.15, "roomiest_hole_radius_A": 1.79, "roomiest_hole_radius_in_the_bulk_A": 1.79, "repeat_in_coincidence_cells": 1, "found_by": "A search of 3,379 trials on interatomic potentials, ranked by the learned PET-MAD, varied the grains' slide, the boundary's number of atoms and its repeat, at the crystal's composition. r²SCAN relaxed the lowest candidates, and this is the lowest of those that ended soundly, or the simplest that ties with it."}, "in_the_perfect_crystal": [{"form": "in place of Cu", "r²SCAN": {"site_without_the_guest": {"neighbours": "12 Cu at a mean 2.53 Å", "Voronoi_volume_A3": 11.4}, "guest_to_neighbours_A": {"Cu": [2.68, 2.68, 2.68, 2.68, 2.68, 2.68, 2.68, 2.68, 2.68, 2.68, 2.68, 2.68]}, "guest_Voronoi_volume_A3": 13.6, "largest_move_of_the_host_A": 0.15, "guest_Bader_charge_e": 1.51}}], "at_the_boundary": [{"form": "in place of Cu, on the plane", "such_places_per_nm2": 18.06, "r²SCAN": {"site_without_the_guest": {"neighbours": "12 Cu at a mean 2.53 Å", "Voronoi_volume_A3": 11.4}, "guest_to_neighbours_A": {"Cu": [2.66, 2.66, 2.66, 2.66, 2.66, 2.66, 2.7, 2.7, 2.7, 2.7, 2.7, 2.7]}, "guest_Voronoi_volume_A3": 13.6, "largest_move_of_the_host_A": 0.19, "guest_Bader_charge_e": 1.52, "segregation_energy_eV": 0.09}}, {"form": "in place of Cu, 2.1 Å from the plane", "such_places_per_nm2": 36.13, "r²SCAN": {"site_without_the_guest": {"neighbours": "12 Cu at a mean 2.53 Å", "Voronoi_volume_A3": 11.4}, "guest_to_neighbours_A": {"Cu": [2.65, 2.65, 2.65, 2.65, 2.66, 2.66, 2.69, 2.69, 2.69, 2.7, 2.7, 2.7]}, "guest_Voronoi_volume_A3": 13.5, "largest_move_of_the_host_A": 0.19, "guest_Bader_charge_e": 1.51}}], "lowest_form": {"segregation_energy_eV": {"r²SCAN": 0.09, "PBEsol": 0.09, "RPBE": 0.07}, "agreement": "The methods agree on the sign. In r²SCAN, PBEsol and RPBE the guest prefers the bulk. They span 0.02 eV, or 22% of the largest."}, "cohesion": {"method": "The cell is parted at the weakest cut that was found for the clean boundary (others may be as weak) by 13 Å of vacuum, with a dipole correction, and relaxed. The change in the work of separation is the guest's energy on the faces less that in its lowest form at the boundary (Rice and Wang's measure), so a positive one strengthens it and a negative one embrittles it. This is ideal brittle parting, with no plasticity, and it matters only as far as the guest gathers there. r²SCAN relaxed 1 of the potential's forms on the faces.", "lab_check": "This sort passed its lab check, of the sign of a guest's effect on cohesion in metals. Most of those measurements are loose, and the size of the change is unchecked.", "with_the_guest_in_its_lowest_form_on_or_just_under_either_face": {"form": "in place of Cu, 0.9 Å beyond the outermost plane of a face", "r²SCAN": {"site_without_the_guest": {"neighbours": "9 Cu at a mean 2.52 Å"}, "guest_off_that_site_A": 0.93, "guest_to_neighbours_A": {"Cu": [2.76, 2.76, 2.76, 2.76, 2.76, 2.76, 3.23, 3.23, 3.24]}, "largest_move_of_the_host_A": 0.08, "guest_Bader_charge_e": 1.62, "change_in_work_function_eV": -1.11, "segregation_energy_eV": -1.74}, "change_in_work_of_separation_eV_per_guest": {"r²SCAN": -1.84, "PBEsol": -1.75, "RPBE": -1.23}, "at_this_coverage": {"r²SCAN": {"J_m2": -0.44, "percent_of_the_clean_work": -14.1}}, "agreement": "The methods agree on the sign. In r²SCAN, PBEsol and RPBE it lowers the work of separation of the boundary. They span 0.61 eV, or 33% of the largest."}, "with_the_guest_left_where_that_cut_finds_it": "the same form"}, "structure": {"about": "The lowest form at the boundary, relaxed in r²SCAN, in Å, from the guest outwards. The boundary is normal to z.", "cell": [[7.585, -4.379, 0.0], [7.585, 4.379, 0.0], [0.0, 0.0, 24.772]], "atoms": "Y 0.00 0.00 0.00; Cu 1.29 -2.32 0.00; Cu 2.66 0.04 0.00; Cu -2.66 0.04 0.00; Cu -1.36 2.28 0.00; Cu -1.29 -2.32 0.00; Cu 1.37 2.28 0.00; Cu -1.33 0.77 -2.22; Cu -1.33 0.77 2.22; Cu 0.01 -1.55 2.22; Cu 1.34 0.77 2.22; Cu 1.34 0.77 -2.22; Cu 0.01 -1.55 -2.22; Cu 0.01 2.87 -2.06; Cu -2.48 -1.44 -2.06; Cu -2.48 -1.44 2.06; Cu 0.01 2.87 2.06; Cu 2.49 -1.44 2.06; Cu 2.49 -1.44 -2.06; Cu -3.76 -2.17 0.00; Cu 0.00 4.34 0.00; Cu 3.76 -2.17 0.00; Cu -3.82 0.75 2.10; Cu -3.82 0.75 -2.10; Cu 3.83 0.75 -2.10; Cu 3.83 0.75 2.10; Cu -1.25 -0.74 4.20; Cu 0.01 1.46 4.20; Cu 0.01 1.46 -4.20; Cu -1.26 -0.74 -4.20; Cu 1.28 -0.74 4.19; Cu 1.28 -0.74 -4.19; Cu -5.06 0.00 0.00; Cu 5.06 0.00 0.00; Cu -2.56 1.48 -4.21; Cu -2.56 1.48 4.21; Cu 0.01 -2.97 4.20; Cu 2.58 1.48 -4.21; Cu 2.58 1.48 4.20; Cu 0.01 -2.97 -4.21; Cu -5.01 -1.45 -2.10; Cu -5.01 -1.45 2.10; Cu 5.03 -1.45 -2.10; Cu 5.03 -1.45 2.10; Cu -3.77 -0.73 4.15; Cu -1.26 3.62 4.15; Cu -1.26 3.63 -4.15; Cu -3.77 -0.73 -4.15; Cu -2.50 -2.92 4.15; Cu 1.28 3.63 -4.15; Cu 1.28 3.63 4.15; Cu -2.50 -2.92 -4.15; Cu 2.52 -2.92 4.15; Cu 3.79 -0.73 4.15; Cu 2.52 -2.92 -4.15; Cu 3.79 -0.73 -4.15; Cu 0.02 -0.01 6.24; Cu 0.02 -0.01 -6.24; Cu -6.32 0.69 2.10; Cu -6.32 0.69 -2.10; Cu 6.34 0.69 -2.10; Cu 6.34 0.69 2.10; Cu -1.25 2.18 -6.23; Cu -2.52 0.00 -6.23; Cu -2.52 -0.01 6.23; Cu -1.25 2.18 6.23; Cu -1.25 -2.20 6.23; Cu 1.28 2.18 -6.23; Cu -1.25 -2.20 -6.23; Cu 1.28 2.18 6.23; Cu 1.28 -2.20 6.23; Cu 2.55 0.00 6.23; Cu 1.28 -2.20 -6.23; Cu 2.55 -0.01 -6.23; Cu -3.76 -2.19 6.23; Cu 0.01 4.35 6.23; Cu 0.02 4.35 -6.23; Cu -3.76 -2.19 -6.23; Cu 3.79 -2.19 6.23; Cu 3.79 -2.19 -6.23; Cu -5.04 -0.01 6.21; Cu -5.04 -0.01 -6.21; Cu 5.07 -0.01 6.21; Cu 5.07 -0.01 -6.21; Cu -1.25 0.72 8.28; Cu -1.25 0.72 -8.28; Cu 0.02 -1.47 8.28; Cu 1.28 0.72 8.28; Cu 1.29 0.72 -8.28; Cu 0.02 -1.47 -8.28; Cu 0.02 2.90 -8.28; Cu -2.51 -1.47 -8.28; Cu -2.51 -1.47 8.28; Cu 0.02 2.90 8.28; Cu 2.54 -1.47 8.28; Cu 2.54 -1.47 -8.28; Cu -2.51 2.91 8.28; Cu -3.78 0.72 8.28; Cu -3.77 0.72 -8.28; Cu -2.51 2.91 -8.28; Cu 3.81 0.72 8.27; Cu 3.81 0.72 -8.28; Cu -5.04 -1.47 8.27; Cu -5.04 -1.47 -8.28; Cu -6.30 0.72 8.27; Cu -6.30 0.72 -8.28; Cu -1.24 -0.74 10.33; Cu 0.02 1.45 10.33; Cu 0.02 1.45 -10.33; Cu -1.24 -0.74 -10.33; Cu 1.29 -0.74 10.33; Cu 1.29 -0.74 -10.33; Cu 6.34 0.72 8.27; Cu 6.34 0.72 -8.28; Cu -2.51 1.45 10.33; Cu -2.50 1.45 -10.33; Cu 0.02 -2.93 10.33; Cu 2.55 1.45 10.33; Cu 0.02 -2.93 -10.33; Cu 2.55 1.45 -10.33; Cu -3.77 -0.74 10.33; Cu -1.24 3.64 10.33; Cu -3.77 -0.74 -10.33; Cu -1.24 3.64 -10.33; Cu -2.50 -2.93 10.33; Cu 3.82 -0.74 10.33; Cu 3.82 -0.74 -10.33; Cu -5.03 1.45 10.33; Cu -5.03 1.45 -10.33; Cu 5.08 1.45 -10.33; Cu -6.30 -0.74 10.33; Cu -6.30 -0.74 -10.33; Cu 0.03 -0.02 12.39; Cu -1.23 2.17 12.39; Cu -2.50 -0.02 12.39; Cu 1.29 2.17 12.39; Cu -1.23 -2.21 12.39; Cu 1.29 -2.21 12.39; Cu 2.56 -0.02 12.39; Cu -3.76 2.17 12.39; Cu -3.76 -2.21 12.39; Cu 0.03 4.36 12.39; Cu -5.03 -0.02 12.39; Cu 5.09 -0.02 12.39"}, "run_times": ["relaxations with the learned potential PET-MAD, which propose the guest's sites, 3 runs (108 to 144 atoms): 93 to 220 s each on 16 vCPUs (AMD EPYC, Intel Xeon).", "r²SCAN relaxation, 8 runs (108 to 144 atoms): 94 to 371 s each on 8 vCPUs (AMD EPYC, Intel Xeon).", "r²SCAN single point, with a search for lower electronic states, in the DFT code, 7 runs (108 to 144 atoms): 354 to 1,298 s each on 16 vCPUs (AMD EPYC, Intel Xeon).", "PBEsol stresses of the perfect crystal, for its lattice, in the DFT code (1 atoms): 4 s on 16 vCPUs (AMD EPYC).", "PBEsol single point, with a search for lower electronic states, in the DFT code, 2 runs (108 atoms): 319 to 397 s each on 8 vCPUs (AMD EPYC, Intel Xeon).", "RPBE stresses of the perfect crystal, for its lattice, in the DFT code (1 atoms): 5 s on 16 vCPUs (AMD EPYC).", "RPBE single point, with a search for lower electronic states, in the DFT code, 2 runs (108 atoms): 466 to 495 s each on 8 vCPUs (AMD EPYC, Intel Xeon).", "PBEsol single point, with a search for lower electronic states, in the DFT code, 3 runs (144 atoms): 351 to 1,723 s each on 16 vCPUs (AMD EPYC, Intel Xeon).", "RPBE single point, with a search for lower electronic states, in the DFT code, 3 runs (144 atoms): 362 to 937 s each on 16 vCPUs (AMD EPYC).", "r²SCAN relaxation, 3 runs (144 atoms): 144 to 786 s each on 16 vCPUs (AMD EPYC, AMD EPYC 9755, Intel Xeon).", "PBEsol single point, with a search for lower electronic states, in the DFT code (144 atoms): 35 s on one H200.", "RPBE single point, with a search for lower electronic states, in the DFT code (144 atoms): 42 s on one H200."]}